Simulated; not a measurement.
{"material": "amorphous Si₄₆Al₄₁Y₁₃ oxide", "family": "silicate, aluminate and oxynitride glasses", "design": {"Al": 41, "Mg": 0, "Sr": 0, "La": 0, "Y": 13, "Sc": 0, "Ta": 0, "Ti": 0, "nitrogen": 0}, "nominal_atomic_percent": {"Si": 16.85, "Al": 15.02, "Y": 4.76, "O": 63.37}, "method": "One small cell of this glass, which a learned potential quenched from the melt. r²SCAN in the DFT code relaxed the atoms without spin, in a cell whose volume the potential had set, and HSE06 was run on the result. A gap lies between a cell's highest filled and lowest empty levels at Γ, so tail and defect states count. The formation energy is from the elements' crystals and O₂ and N₂ molecules, with no correction. The quench is many orders of magnitude faster than any real melt's, and the glass has no hydrogen or pores, so a deposited film may be denser or lighter. This composition may crystallise or unmix when it is really melted.", "check_against_measurements": "None of these values has been checked against measurements.", "atoms_in_the_cell": {"Al": 12, "O": 52, "Si": 14, "Y": 4}, "shows_crystalline_order": false, "formation_energy_ev_per_atom": -3.111, "r2scan_gap_ev": 4.853, "hse06_gap_ev": 5.913, "relaxation": {"converged": true, "steps": 7, "energy_change_ev": -0.083, "largest_force_left_ev_per_angstrom": 0.049}, "structure_from_the_learned_potential": {"cubic_cell_side_angstrom": 10.374, "positions_angstrom": {"Al": [[5.649, 0.075, 1.712], [9.556, 8.166, 4.331], [0.263, 7.948, 1.76], [9.205, 4.459, 7.389], [3.493, 0.815, 2.987], [8.632, 3.782, 0.287], [6.219, 0.96, 9.189], [7.002, 4.874, 2.55], [8.688, 8.983, 9.627], [3.356, 8.472, 0.999], [4.283, 6.371, 3.31], [6.921, 7.037, 4.827]], "O": [[5.275, 10.205, 8.197], [9.113, 2.084, 0.573], [6.966, 4.108, 0.826], [7.746, 0.095, 9.037], [9.791, 4.852, 1.024], [2.366, 3.479, 5.116], [8.451, 1.091, 6.511], [5.79, 8.11, 5.724], [6.641, 2.309, 8.196], [0.979, 1.848, 9.729], [0.177, 3.46, 6.791], [2.273, 0.092, 3.922], [3.585, 2.391, 9.759], [10.361, 6.659, 2.92], [8.092, 7.147, 6.144], [3.633, 7.099, 4.771], [6.723, 9.13, 1.663], [0.777, 0.935, 1.926], [2.549, 4.655, 7.52], [9.36, 8.613, 7.947], [4.066, 8.396, 9.699], [8.578, 4.764, 3.308], [0.154, 7.701, 5.678], [0.886, 4.131, 3.103], [5.995, 5.948, 3.804], [2.677, 0.034, 8.89], [7.011, 6.479, 1.486], [5.843, 1.284, 0.487], [9.976, 10.173, 10.11], [9.882, 5.999, 7.685], [3.509, 8.753, 6.994], [3.911, 10.036, 1.673], [4.346, 7.221, 1.746], [5.977, 2.286, 5.537], [5.026, 3.989, 7.087], [0.067, 9.146, 3.122], [4.504, 6.475, 7.341], [3.093, 2.487, 2.678], [7.189, 7.987, 9.179], [5.297, 0.91, 3.312], [3.441, 4.898, 2.957], [2.242, 2.082, 7.414], [10.261, 1.024, 4.467], [8.001, 7.687, 3.504], [8.518, 9.496, 5.061], [6.054, 3.373, 3.046], [7.675, 4.135, 6.561], [7.767, 1.418, 3.88], [4.509, 5.031, 9.507], [9.017, 8.142, 0.972], [8.907, 3.73, 8.945], [1.698, 8.184, 0.96]], "Si": [[6.406, 3.192, 6.852], [4.097, 4.989, 7.917], [8.751, 0.723, 4.984], [4.268, 7.586, 6.149], [1.799, 3.462, 6.655], [7.671, 7.871, 1.905], [6.292, 2.096, 3.979], [10.011, 5.064, 2.607], [0.78, 0.232, 3.398], [3.854, 9.428, 8.43], [0.032, 1.118, 0.527], [2.419, 3.766, 3.496], [9.577, 7.345, 6.92], [2.435, 1.64, 8.969]], "Y": [[9.243, 1.653, 8.413], [5.664, 6.837, 10.114], [7.258, 9.215, 7.137], [4.815, 3.33, 0.85]]}}, "structure_relaxed_by_dft": {"cubic_cell_side_angstrom": 10.374, "positions_angstrom": {"Al": [[5.65, 0.076, 1.723], [9.58, 8.141, 4.328], [0.264, 7.948, 1.754], [9.205, 4.459, 7.396], [3.475, 0.827, 2.988], [8.645, 3.771, 0.28], [6.235, 0.958, 9.186], [7.013, 4.877, 2.571], [8.687, 8.981, 9.619], [3.344, 8.472, 1.001], [4.266, 6.382, 3.334], [6.911, 7.033, 4.845]], "O": [[5.287, 10.194, 8.209], [9.132, 2.068, 0.558], [6.969, 4.111, 0.831], [7.77, 0.109, 9.019], [9.773, 4.857, 1.038], [2.376, 3.471, 5.111], [8.433, 1.085, 6.5], [5.763, 8.118, 5.722], [6.601, 2.326, 8.209], [1.007, 1.845, 9.737], [0.184, 3.484, 6.775], [2.272, 0.089, 3.939], [3.617, 2.395, 9.712], [10.372, 6.657, 2.921], [8.054, 7.162, 6.176], [3.59, 7.102, 4.789], [6.711, 9.123, 1.67], [0.81, 0.931, 1.928], [2.554, 4.646, 7.513], [9.348, 8.633, 7.917], [4.078, 8.401, 9.71], [8.584, 4.77, 3.344], [0.145, 7.641, 5.68], [0.876, 4.126, 3.108], [5.98, 5.955, 3.814], [2.692, 0.036, 8.909], [7.005, 6.475, 1.483], [5.856, 1.282, 0.494], [10.0, 10.157, 10.105], [9.834, 6.012, 7.732], [3.501, 8.764, 7.003], [3.91, 10.046, 1.68], [4.326, 7.228, 1.764], [5.98, 2.262, 5.551], [5.032, 4.016, 7.046], [0.074, 9.151, 3.126], [4.486, 6.488, 7.352], [3.078, 2.493, 2.663], [7.195, 7.992, 9.186], [5.286, 0.925, 3.313], [3.427, 4.911, 2.966], [2.215, 2.07, 7.406], [10.257, 1.042, 4.46], [8.006, 7.672, 3.512], [8.545, 9.495, 5.044], [6.048, 3.378, 3.046], [7.687, 4.112, 6.56], [7.763, 1.426, 3.877], [4.532, 5.021, 9.483], [9.008, 8.134, 0.978], [8.913, 3.678, 8.933], [1.685, 8.219, 0.945]], "Si": [[6.401, 3.189, 6.852], [4.096, 4.989, 7.9], [8.751, 0.723, 4.972], [4.245, 7.592, 6.154], [1.8, 3.463, 6.646], [7.667, 7.863, 1.915], [6.292, 2.104, 3.985], [10.003, 5.064, 2.617], [0.783, 0.235, 3.4], [3.866, 9.426, 8.437], [0.052, 1.111, 0.525], [2.413, 3.773, 3.495], [9.558, 7.336, 6.928], [2.452, 1.64, 8.957]], "Y": [[9.31, 1.627, 8.386], [5.676, 6.835, 10.105], [7.267, 9.242, 7.107], [4.825, 3.333, 0.806]]}}, "run_times": ["a learned potential's quench at 7 K/ps in LAMMPS, 4 melts to a run, 4 runs (396 to 404 atoms): 4,110 to 4,287 s each on 4 vCPUs (AMD EPYC).", "a learned potential's quench of 6 small cells in LAMMPS (79 atoms): 180 s on 4 vCPUs (AMD EPYC).", "r²SCAN relaxation, 6 runs (79 to 82 atoms): 25 to 108 s each on 16 vCPUs (AMD EPYC, Intel Xeon).", "r²SCAN single point, 6 runs (79 to 82 atoms): 5 to 15 s each on 16 vCPUs (AMD EPYC, Intel Xeon).", "HSE06 single point, 6 runs (79 to 82 atoms): 11 to 28 s each on 16 vCPUs (AMD EPYC, Intel Xeon)."]}